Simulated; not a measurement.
{"formula": "Ag2B2Se3S", "space_group": "C2", "property": "surface energy and band edges", "of": {"face": "(1 1 -1)", "terminations": ["Se, with B at 0.40 Å beneath it as cut", "Se, with Ag at 0.31 Å beneath it as cut"]}, "method": {"name": "r²SCAN on a slab", "program": "dft"}, "notes": ["The cut breaks 5.5 B–Se (2.09 to 2.10 Å), 2.8 Ag–S (2.58 Å) and 2.8 Ag–Se (2.70 Å) bonds per nm², for the two new faces together.", "The slab's two sides differ, so its energy and stress are their means, and any pair of numbers is in the order of the terminations.", "The slab is bare and stoichiometric. A learned potential (PET-OMat) chose its cut.", "The remaining notes are on the crystal's structure and ground state.", "r²SCAN puts Cu's and Ag's filled d levels too high, so such a compound's gap is typically 0.6 to 1.1 eV too narrow, and can close."], "caution": "Some of these results are doubtful; see the notes after them.", "structure": {"cell": {"a": 10.327, "b": 5.816, "c": 5.63, "beta": 120.14}, "sites": [["Ag", "4c", 0.1112, 0, 0.8799], ["B", "4c", 0.1215, 0.4686, 0.3835], ["Se", "2a", 0, 0.6316, 0], ["Se", "4c", 0.2601, 0.2323, 0.3364], ["S", "2b", 0, 0.3084, 0.5]], "relaxed_in": "r²SCAN", "starting_structure": "a guess, made by putting other elements into a known structure and scaling its cell", "slab": {"atoms": 40, "thickness_A": 20.2, "surface_cell": {"a": 5.93, "b": 6.13, "gamma": 95.7}}}, "values": {"mean_surface_energy_J_per_m2": null, "ionisation_energy_eV": null, "electron_affinity_eV": null}, "ground_state": {"method": "r²SCAN", "program": "dft", "energy_above_hull_meV_per_atom": 64, "magnetic_order": "none"}, "notes_on_the_results": {"notes": ["As cut, the slab has an electric field inside, from a polar cut or from charge that passes between its sides, and it wasn't relaxed. Another termination of this face needn't have one. Such a field tilts a slab's levels, and makes its energy depend on its thickness. So its figures are unreliable, and none is given as a value.", "The remaining notes are on the crystal's structure and ground state.", "The crystal's relaxation moved far from the starting structure."], "on_the_method": {"known_error": "None applies, since it gives no value."}}, "run_times": {"this_property": ["The learned potential PET-OMat, first guess at the structure, which DFT may not use (8 atoms): 8 s on 4 vCPUs (AMD EPYC).", "The learned potential PET-OMat, screening and relaxations of candidate slabs, 5 runs (at most 128 atoms): from 90 s (1 face) to 6.8 min (14 faces) on 16 vCPUs (AMD EPYC), summing to 14 min.", "r²SCAN single point, 16 runs (cell with vacuum): from 14 s (24 atoms, 16 k-points) to 57 s (80 atoms, 8 k-points) on 16 vCPUs (AMD EPYC), summing to 8.1 min.", "r²SCAN single point, 7 runs: from 10 s (8 atoms, 80 k-points) to 25 s (24 atoms, 9 k-points, cell with vacuum) on 4 vCPUs (AMD EPYC), summing to 1.9 min.", "r²SCAN relaxation in a fixed cell, 8 runs (cell with vacuum): from 16 s (24 atoms, 9 k-points, 6 steps) to 94 s (72 atoms, 6 k-points, 7 steps) on 16 vCPUs (AMD EPYC), summing to 7.0 min.", "r²SCAN single point with band energies, 4 runs (cell with vacuum): from 60 s (40 atoms, 16 k-points, bands at 38 k-points) to 3.2 min (80 atoms, 8 k-points, bands at 18 k-points) on 16 vCPUs (AMD EPYC), summing to 9.4 min.", "r²SCAN single point with band energies, 2 runs (8 atoms, bands at 1 k-point): 8 s (4×4×4 k-mesh) and 8 s (48 k-points) on 4 vCPUs (AMD EPYC).", "HSE06 single point with band energies (8 atoms, 4×4×4 k-mesh, bands at 2 k-points): 22 s on 16 vCPUs (AMD EPYC).", "HSE06 single point, 3 runs (cell with vacuum): from 42 s (24 atoms, 9 k-points) to 2.6 min (48 atoms, 6 k-points) on 16 vCPUs (AMD EPYC), summing to 5.0 min.", "Together these used 12 vCPU-hours.", "These runs were for 8 cuts of its faces together."]}}